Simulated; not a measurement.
{"formula": "V4CrFe", "space_group": "C2/m", "property": "orbital make-up of the electronic states", "method": {"name": "r²SCAN, with Löwdin's projections of the states", "program": "our DFT code", "known_error": "In our tests on 61 crystals, our DFT code and VASP agreed within 0.05 eV on a centre and 1 point on a share nine times in ten, but another choice of orbitals often changes a share by 10 to 60% of itself, and typically moves a centre by 0.1 eV, or by 0.3 for an early metal's d and 0.7 for a metal's p."}, "notes": ["Our DFT code projects the states on free atoms' orbitals, made orthogonal by Löwdin's method, and our own script averages over energy, so counts and shares are approximate.", "A shell's centre is the mean energy of the middle 80% of its filled states, over all its element's atoms, and its marks are the means around their 10% and 90% points. Its count includes its share of the bonds, so a formally empty shell has one too.", "Energies are from the Fermi level, and states are counted down to −12 eV, or −17 for V 3d and Cr 3d. A shell may have gaps between its marks, so its centre is a mean and needn't be a level. Weight in a distant band can pull a mark far out, and the centre too.", "Densities of states are of both spins, and are converged to about 5%, except beside narrow peaks and in dips. Those at the Fermi level are averaged over about 0.1 eV, so beside a steep edge they take in its tail.", "The rest of the states lies in shells that aren't named, such as most elements' outer s, or in no orbital, as between the atoms. Most metals' empty p shells aren't projected on, so their neighbours' counts and shares take in part of that weight.", "The remaining notes are on the crystal's structure and ground state.", "r²SCAN can give a metal moments that are too large, or that the real one lacks, and can choose the wrong order."], "caution": "The crystal's structure or ground state is in some doubt; see the notes after the results.", "values": {"filled_shells": {"V 3d": {"electrons_per_atom": 3.9, "centre_eV": -1.72, "lower_mark_eV": -3.4, "upper_mark_eV": -0.5}, "Cr 3d": {"electrons_per_atom": 5.3, "centre_eV": -1.69, "lower_mark_eV": -3.3, "upper_mark_eV": -0.5}, "Fe 3d": {"electrons_per_atom": 6.9, "centre_eV": -2.36, "lower_mark_eV": -3.7, "upper_mark_eV": -0.9}}, "states_at_the_fermi_level_per_eV_per_atom": 0.55, "mean_states_per_eV_per_atom_in_ranges_from_the_fermi_level": {"−1.5 to 0 eV": 1.42, "−0.3 to 0 eV": 0.74, "0 to 0.3 eV": 0.52, "0 to 1.5 eV": 0.89}, "shares_at_the_fermi_level_percent": {"V 3d": 63, "Cr 3d": 11, "Fe 3d": 7, "the rest": 19}, "states_at_the_fermi_level_per_eV_per_atom_of_its_element": {"V 3d": 0.52, "Cr 3d": 0.37, "Fe 3d": 0.23}}, "structure": {"cell": {"a": 9.303, "b": 2.923, "c": 5.802, "beta": 108.2}, "sites": [["V", "4i", 0.3368, 0, 0.6692], ["V", "4i", 0.3389, 0, 0.1683], ["Cr", "2a", 0, 0, 0], ["Fe", "2c", 0, 0, 0.5]], "relaxed_in": "r²SCAN", "starting_structure": "a guess, made by putting other elements into another crystal's structure, and relaxing or resizing it with learned potentials"}, "ground_state": {"method": "r²SCAN", "program": "our DFT code", "energy_above_hull_meV_per_atom": 0, "magnetic_order": "antiferromagnetic", "kind_of_order_is_decided_in_this_method": false}, "notes_on_the_results": {"notes": ["Within 1.5 eV of the Fermi level the density of states, per eV and atom and averaged over about 0.1 eV, is highest (1.75) at −1.05 eV. Within 1.5 eV of the Fermi level it is lowest (0.52) at +0.15 eV.", "The remaining notes are on the crystal's structure and ground state.", "The magnetic order is undecided, since the lowest states are too close to rank with confidence."]}, "run_times": {"this_property": ["Our DFT code, r²SCAN single point with density of states (12 atoms, 336 k-points, 2,112-point k-mesh for the density of states, spin-polarised): 2.0 min on 16 vCPUs (AMD EPYC)."]}}